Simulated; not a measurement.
{"material": "I-42d AgAlTe₂(110) on P4/nmm BiOF(001)", "family": "junctions of semiconductors and insulators", "design": {"substrate": "BiOF", "film": "AgAlTe2", "fit": 1}, "method": "One abrupt interface between two stoichiometric slabs in vacuum, at 0 K, with the film strained to the substrate. Indices are on the axes of each space group's standard setting. Each crystal was relaxed beforehand in r²SCAN+rVV10 in VASP. The learned potential PET-MAD ranked its faces and endings, and with D3 chose the arrangement, and but for magnetic metals and some other magnets set the film's thinning and inner displacements and each slab's far face, which DFT holds as they are. r²SCAN+rVV10 in our DFT code (PAW, 480 eV, dipole correction) relaxed up to 6 Å on each side of the interface, and the same atoms of each slab alone, for up to three pairs of endings. The values are those of the pair with the highest work of separation less the cost of its two cuts, which is the potential's less what the bare slabs gain in DFT. Band edges are those of the unstrained bulk crystals in HSE06, plus any spin–orbit shift, lined up by the atoms' potentials in each slab's middle, and followed to the interface along any field there. The spin–orbit shifts of BiOF are HSE06's own, on that build. They're how far the whole zone's edges move, against the mean potential, when the coupling is turned on. The spin–orbit shifts of AgAlTe₂ are from r²SCAN in VASP.", "check_against_measurements": {"summary": "The valence offsets were compared with published measurements on 103 pairs, whatever face was measured, and the conduction offsets on 40, many of them derived from measured gaps. They were 0.91 and 0.93 eV off (root mean square). Half of the valence offsets were within 0.38 eV, but 19 missed by over 1 eV, and the worst by 3.9 eV. Sorted afterwards, those with a face that is said to be made neutral by a partly filled plane, or with a warning of a field, did no better than predicting no change, and those with a gap of over 6 eV were about 1.2 eV off. The work and the dipole are unchecked. About a fifth of the library was added after this comparison: most of its magnets, ordered alloys and semimetals, every crystal of over 24 atoms, and those with Pr, Nd or a noble gas.", "properties": {"valence offset": {"bar": "missed, with a mean error in a change of 0.92 eV, against a bar of 0.35 and 1.76 for predicting no change", "least_change_taken_as_resolved": "0.95 eV"}, "conduction offset": {"bar": "missed, with a mean error in a change of 0.70 eV, against a bar of 0.35 and 1.42 for predicting no change", "least_change_taken_as_resolved": "0.95 eV"}}}, "known_limit": "Our DFT code often warns that a k-mesh, which is shifted off Γ, lacks the crystal's symmetry. For 107 bulk crystals with that warning, the HSE06 gaps were within 0.1 eV of VASP's. Its effect on the slabs is untested.", "warnings": ["Nothing tests how far the two crystals would react in time, or whether this interface could be grown. Other faces, endings or oxygen contents can give very different values."], "caution": "Some of these results are doubtful; see the notes after them.", "substrate": {"formula": "BiOF", "space_group": "P4/nmm", "lattice_lengths_A": [3.729, 3.729, 6.179], "face": "(001)", "cells_in_the_ending": 1, "outer_planes_before_relaxing": "F, Bi at 0.8 Å, O₂ at 2.1 Å", "on_the_relaxed_bare_face": "each element's outermost atom lies at a depth of 0.0 Å for F, 0.8 Å for Bi and 2.1 Å for O", "hse06_gap_eV": 4.09, "r2scan_rvv10_gap_without_spin_orbit_coupling_eV": 3.78, "spin_orbit_coupling_included": true, "bare_ionisation_energy_eV": 7.47, "bare_electron_affinity_eV": 3.39}, "film": {"formula": "AgAlTe2", "space_group": "I-42d", "lattice_lengths_A": [6.338, 6.338, 12.03], "face": "(110)", "cells_in_the_ending": 1, "outer_planes_before_relaxing": "AgAlTe₂, AgAlTe₂ at 2.3 Å", "on_the_relaxed_bare_face": "each element's outermost atom lies at a depth of 0.0 Å for Te, 1.2 Å for Ag and 1.2 Å for Al", "note": "The lattice lengths are the unstrained crystal's, and the bare levels the strained film's.", "hse06_gap_eV": 1.96, "r2scan_rvv10_gap_without_spin_orbit_coupling_eV": 1.71, "spin_orbit_coupling_included": true, "bare_ionisation_energy_eV": 5.54, "bare_electron_affinity_eV": 3.57}, "fit": "2 cells of AgAlTe₂(110) on 8 of BiOF(001), with [1-1-1] along [100], in 111.2 Å² and 216 atoms; the film is strained by +4.5% and −1.2% in the plane and −0.9% along its normal", "values": {"valence_offset_eV": 3.11, "conduction_offset_eV": 0.99, "work_of_separation_J_per_m2": 0.51, "shortest_distance_across_A": 1.72, "interface_dipole_eV": 1.17, "alignment": "staggered (type II), with the lower conduction edge in BiOF and the higher valence edge in AgAlTe₂"}, "standard_errors": {}, "definitions": {"valence_offset_eV": "The film's valence edge less the substrate's.", "conduction_offset_eV": "The film's conduction edge less the substrate's.", "work_of_separation_J_per_m2": "The energy to part the interface into two relaxed slabs, with the film still strained.", "shortest_distance_across_A": "The shortest distance between an atom of the substrate and one of the film.", "interface_dipole_eV": "How far joining raises the film's levels against the substrate's, from where a common vacuum level puts them."}, "search": ["the learned potential PET-MAD, with D3's dispersion, relaxed 32 placings, and has a work of separation of 0.56 J/m² for this one", "BiOF ends, before relaxing and in one cell of its face, in F, Bi at 0.8 Å, O₂ at 2.1 Å", "AgAlTe₂ ends, before relaxing and in one cell of its face, in AgAlTe₂, AgAlTe₂ at 2.3 Å"], "other_endings": [], "bonding": "shortest distance across 1.72 Å (Al–F, the film's atom first); contacts within 1.17 times their covalent radii and 0.7 Å of both atoms' shortest: Al–F 1.8 per nm² at 1.72–1.76 Å, Te–Bi 0.9 per nm² at 3.33 Å", "structure": {"cell_A": [[-7.458, 0.0, 0.0], [-3.729, -14.916, 0.0], [0.0, 0.0, 51.2]], "symbols": "F Bi O O Bi F F Bi O O Bi F F Bi O O Bi F F Bi O O Bi F F Bi O O Bi F F Bi O O Bi F F Bi O O Bi F F Bi O O Bi F F Bi O O Bi F F Bi O O Bi F F Bi O O Bi F F Bi O O Bi F F Bi O O Bi F F Bi O O Bi F F Bi O O Bi F F Bi O O Bi F F Bi O O Bi F F Bi O O Bi F F Bi O O Bi F F Bi O O Bi F F Bi O O Bi F F Bi O O Bi F F Bi O O Bi F F Bi O O Bi F Te Ag Al Te Te Ag Al Te Te Ag Al Te Te Ag Al Te Te Ag Al Te Te Ag Al Te Te Ag Al Te Te Ag Al Te Te Ag Al Te Te Ag Al Te Te Ag Al Te Te Ag Al Te Te Ag Al Te Te Ag Al Te Te Ag Al Te Te Ag Al Te Te Ag Al Te Te Ag Al Te", "substrate_atoms": 144, "positions_from_the_learned_potential_A": [[-5.46, -11.01, 6.82], [-7.56, -9.44, 7.65], [-7.47, -11.21, 8.96], [-5.61, -9.34, 8.96], [-5.64, -11.25, 10.24], [-7.41, -9.25, 11.12], [-5.59, -11.19, 13.0], [-7.46, -9.32, 13.85], [-7.46, -11.19, 15.15], [-5.59, -9.32, 15.15], [-5.59, -11.19, 16.44], [-7.46, -9.32, 17.29], [-5.42, -11.28, 19.29], [-7.48, -9.3, 20.15], [-7.45, -11.17, 21.52], [-5.59, -9.34, 21.49], [-5.58, -11.22, 22.7], [-7.61, -10.09, 24.6], [-5.46, -7.28, 6.82], [-7.56, -5.71, 7.65], [-7.47, -7.48, 8.96], [-5.61, -5.61, 8.96], [-5.64, -7.52, 10.24], [-7.41, -5.52, 11.12], [-5.59, -7.46, 13.0], [-7.46, -5.59, 13.85], [-7.46, -7.46, 15.15], [-5.59, -5.59, 15.15], [-5.59, -7.46, 16.44], [-7.46, -5.59, 17.29], [-5.82, -7.56, 19.21], [-7.46, -5.77, 19.99], [-7.44, -7.49, 21.4], [-5.59, -5.59, 21.27], [-5.5, -7.35, 22.65], [-7.38, -5.27, 23.36], [-5.46, -3.56, 6.82], [-7.56, -1.98, 7.65], [-7.47, -3.75, 8.96], [-5.61, -1.88, 8.96], [-5.64, -3.79, 10.24], [-7.41, -1.79, 11.12], [-5.59, -3.73, 13.0], [-7.46, -1.86, 13.85], [-7.46, -3.73, 15.15], [-5.59, -1.86, 15.15], [-5.59, -3.73, 16.44], [-7.46, -1.86, 17.29], [-5.36, -3.64, 19.17], [-7.43, -1.84, 20.05], [-7.45, -3.74, 21.16], [-5.58, -1.83, 21.3], [-5.71, -3.72, 22.6], [-7.42, -2.03, 23.25], [-9.19, -11.01, 6.82], [-3.83, -9.44, 7.65], [-3.74, -11.21, 8.96], [-9.34, -9.34, 8.96], [-9.37, -11.25, 10.24], [-3.68, -9.25, 11.12], [-9.32, -11.19, 13.0], [-3.73, -9.32, 13.85], [-3.73, -11.19, 15.15], [-9.32, -9.32, 15.15], [-9.32, -11.19, 16.44], [-3.73, -9.32, 17.29], [-9.56, -11.24, 19.28], [-3.73, -9.38, 20.13], [-3.76, -11.21, 21.46], [-9.34, -9.33, 21.44], [-9.3, -11.33, 22.76], [-3.75, -8.75, 23.47], [-9.19, -7.28, 6.82], [-3.83, -5.71, 7.65], [-3.74, -7.48, 8.96], [-1.88, -5.61, 8.96], [-1.91, -7.52, 10.24], [-3.68, -5.52, 11.12], [-1.86, -7.46, 13.0], [-3.73, -5.59, 13.85], [-3.73, -7.46, 15.15], [-1.86, -5.59, 15.15], [-1.86, -7.46, 16.44], [-3.73, -5.59, 17.29], [-9.09, -7.56, 19.21], [-3.73, -5.46, 20.0], [-3.76, -7.42, 21.26], [-1.86, -5.61, 21.26], [-2.03, -7.4, 22.67], [-3.72, -5.79, 23.38], [-1.73, -3.56, 6.82], [-3.83, -1.98, 7.65], [-3.74, -3.75, 8.96], [-1.88, -1.88, 8.96], [-1.91, -3.79, 10.24], [-3.68, -1.79, 11.12], [-1.86, -3.73, 13.0], [-3.73, -1.86, 13.85], [-3.73, -3.73, 15.15], [-1.86, -1.86, 15.15], [-1.86, -3.73, 16.44], [-3.73, -1.86, 17.29], [-2.07, -3.67, 19.17], [-3.73, -1.89, 20.02], [-3.71, -3.69, 21.35], [-1.85, -1.85, 21.32], [-1.74, -3.78, 22.55], [-2.04, -2.71, 24.9], [-5.46, -14.74, 6.82], [-7.56, -13.17, 7.65], [-3.74, -0.02, 8.96], [-5.61, -13.07, 8.96], [-1.91, -0.06, 10.24], [-7.41, -12.98, 11.12], [-1.86, 0.0, 13.0], [-7.46, -13.05, 13.85], [-3.73, 0.0, 15.15], [-5.59, -13.05, 15.15], [-1.86, 0.0, 16.44], [-7.46, -13.05, 17.29], [-5.7, -14.7, 19.25], [-7.44, -13.15, 20.1], [-3.7, -0.0, 21.46], [-5.59, -13.06, 21.47], [-1.74, -0.01, 22.64], [-7.86, -13.0, 23.55], [-9.19, -14.74, 6.82], [-3.83, -13.17, 7.65], [-0.02, -0.02, 8.96], [-9.34, -13.07, 8.96], [-5.64, -0.06, 10.24], [-3.68, -12.98, 11.12], [-5.59, 0.0, 13.0], [-3.73, -13.05, 13.85], [0.0, 0.0, 15.15], [-9.32, -13.05, 15.15], [-5.59, 0.0, 16.44], [-3.73, -13.05, 17.29], [-9.16, -14.75, 19.23], [-3.74, -12.97, 20.02], [-7.44, -0.0, 21.33], [-9.35, -13.07, 21.38], [-9.35, -14.86, 22.68], [-3.63, -13.39, 23.51], [-6.42, -14.79, 44.38], [-4.34, -13.44, 43.16], [-3.07, -2.07, 43.22], [-5.33, -3.26, 43.77], [-1.53, -3.49, 41.69], [-7.22, -13.94, 41.86], [-6.54, -2.47, 41.6], [-9.98, -14.75, 41.51], [-5.35, -3.56, 39.49], [-2.76, -2.43, 39.39], [-3.67, -13.67, 39.42], [-6.16, -14.53, 39.32], [-9.89, -14.53, 37.27], [-6.49, -2.43, 37.2], [-7.4, -13.67, 37.17], [-1.63, -3.56, 37.1], [-6.29, -14.75, 35.05], [-3.69, -13.61, 34.95], [-2.74, -2.49, 34.98], [-5.23, -3.35, 34.88], [-1.5, -3.35, 32.83], [-7.43, -13.62, 32.76], [-6.47, -2.49, 32.73], [-10.02, -14.75, 32.66], [-5.32, -3.58, 30.65], [-2.77, -2.35, 30.54], [-3.67, -13.67, 30.53], [-6.18, -14.47, 30.43], [-9.86, -14.62, 28.45], [-6.46, -2.6, 28.32], [-7.44, -13.57, 28.28], [-1.65, -3.55, 28.3], [-6.35, -14.64, 26.18], [-3.91, -13.27, 26.56], [-2.9, -2.36, 26.33], [-5.34, -2.94, 25.83], [-8.28, -7.33, 44.38], [-6.21, -5.98, 43.16], [-8.67, -9.52, 43.22], [-3.47, -10.72, 43.77], [-7.12, -10.95, 41.69], [-1.63, -6.48, 41.86], [-4.68, -9.93, 41.6], [-4.39, -7.29, 41.51], [-3.49, -11.02, 39.49], [-8.36, -9.89, 39.39], [-5.53, -6.22, 39.42], [-8.03, -7.07, 39.32], [-4.3, -7.08, 37.27], [-4.63, -9.89, 37.2], [-1.81, -6.21, 37.17], [-7.22, -11.02, 37.1], [-8.15, -7.29, 35.05], [-5.56, -6.16, 34.95], [-8.33, -9.94, 34.98], [-3.37, -10.8, 34.88], [-7.1, -10.81, 32.83], [-1.83, -6.16, 32.76], [-4.6, -9.94, 32.73], [-4.42, -7.29, 32.66], [-3.45, -11.01, 30.64], [-8.31, -9.87, 30.47], [-5.55, -6.24, 30.52], [-8.06, -7.06, 30.43], [-4.34, -7.1, 28.35], [-4.49, -9.97, 28.26], [-1.86, -6.19, 28.27], [-7.16, -10.94, 28.16], [-8.18, -7.18, 26.14], [-5.84, -5.51, 26.61], [-8.42, -9.85, 26.13], [-3.38, -10.71, 25.85]], "relaxed_positions_A": [[-5.46, -11.01, 6.82], [-7.56, -9.44, 7.65], [-7.47, -11.21, 8.96], [-5.61, -9.34, 8.96], [-5.64, -11.25, 10.24], [-7.41, -9.25, 11.12], [-5.59, -11.19, 13.0], [-7.46, -9.32, 13.85], [-7.46, -11.19, 15.15], [-5.59, -9.32, 15.15], [-5.59, -11.19, 16.44], [-7.46, -9.32, 17.29], [-5.55, -11.34, 19.26], [-7.47, -9.33, 20.11], [-7.44, -11.22, 21.46], [-5.6, -9.36, 21.46], [-5.57, -11.23, 22.68], [-7.63, -10.02, 24.49], [-5.46, -7.28, 6.82], [-7.56, -5.71, 7.65], [-7.47, -7.48, 8.96], [-5.61, -5.61, 8.96], [-5.64, -7.52, 10.24], [-7.41, -5.52, 11.12], [-5.59, -7.46, 13.0], [-7.46, -5.59, 13.85], [-7.46, -7.46, 15.15], [-5.59, -5.59, 15.15], [-5.59, -7.46, 16.44], [-7.46, -5.59, 17.29], [-5.75, -7.6, 19.17], [-7.44, -5.75, 19.99], [-7.45, -7.51, 21.35], [-5.59, -5.62, 21.23], [-5.49, -7.38, 22.62], [-7.36, -5.3, 23.31], [-5.46, -3.56, 6.82], [-7.56, -1.98, 7.65], [-7.47, -3.75, 8.96], [-5.61, -1.88, 8.96], [-5.64, -3.79, 10.24], [-7.41, -1.79, 11.12], [-5.59, -3.73, 13.0], [-7.46, -1.86, 13.85], [-7.46, -3.73, 15.15], [-5.59, -1.86, 15.15], [-5.59, -3.73, 16.44], [-7.46, -1.86, 17.29], [-5.43, -3.63, 19.13], [-7.41, -1.86, 20.02], [-7.46, -3.77, 21.14], [-5.57, -1.85, 21.3], [-5.69, -3.75, 22.59], [-7.43, -2.13, 23.22], [-9.19, -11.01, 6.82], [-3.83, -9.44, 7.65], [-3.74, -11.21, 8.96], [-9.34, -9.34, 8.96], [-9.37, -11.25, 10.24], [-3.68, -9.25, 11.12], [-9.32, -11.19, 13.0], [-3.73, -9.32, 13.85], [-3.73, -11.19, 15.15], [-9.32, -9.32, 15.15], [-9.32, -11.19, 16.44], [-3.73, -9.32, 17.29], [-9.49, -11.26, 19.25], [-3.71, -9.39, 20.11], [-3.76, -11.23, 21.44], [-9.33, -9.35, 21.41], [-9.34, -11.35, 22.75], [-3.76, -8.77, 23.4], [-9.19, -7.28, 6.82], [-3.83, -5.71, 7.65], [-3.74, -7.48, 8.96], [-1.88, -5.61, 8.96], [-1.91, -7.52, 10.24], [-3.68, -5.52, 11.12], [-1.86, -7.46, 13.0], [-3.73, -5.59, 13.85], [-3.73, -7.46, 15.15], [-1.86, -5.59, 15.15], [-1.86, -7.46, 16.44], [-3.73, -5.59, 17.29], [-9.21, -7.63, 19.17], [-3.72, -5.51, 19.98], [-3.76, -7.44, 21.22], [-1.86, -5.64, 21.23], [-2.0, -7.43, 22.63], [-3.74, -5.82, 23.33], [-1.73, -3.56, 6.82], [-3.83, -1.98, 7.65], [-3.74, -3.75, 8.96], [-1.88, -1.88, 8.96], [-1.91, -3.79, 10.24], [-3.68, -1.79, 11.12], [-1.86, -3.73, 13.0], [-3.73, -1.86, 13.85], [-3.73, -3.73, 15.15], [-1.86, -1.86, 15.15], [-1.86, -3.73, 16.44], [-3.73, -1.86, 17.29], [-2.03, -3.67, 19.12], [-3.71, -1.91, 20.03], [-3.69, -3.72, 21.31], [-1.85, -1.87, 21.33], [-1.72, -3.79, 22.55], [-2.25, -2.39, 24.63], [-5.46, -14.74, 6.82], [-7.56, -13.17, 7.65], [-3.74, -0.02, 8.96], [-5.61, -13.07, 8.96], [-1.91, -0.06, 10.24], [-7.41, -12.98, 11.12], [-1.86, 0.0, 13.0], [-7.46, -13.05, 13.85], [-3.73, 0.0, 15.15], [-5.59, -13.05, 15.15], [-1.86, 0.0, 16.44], [-7.46, -13.05, 17.29], [-5.59, -14.75, 19.22], [-7.41, -13.09, 20.12], [-3.7, -0.03, 21.44], [-5.59, -13.09, 21.46], [-1.76, -0.05, 22.63], [-7.86, -13.03, 23.49], [-9.19, -14.74, 6.82], [-3.83, -13.17, 7.65], [-0.02, -0.02, 8.96], [-9.34, -13.07, 8.96], [-5.64, -0.06, 10.24], [-3.68, -12.98, 11.12], [-5.59, 0.0, 13.0], [-3.73, -13.05, 13.85], [0.0, 0.0, 15.15], [-9.32, -13.05, 15.15], [-5.59, 0.0, 16.44], [-3.73, -13.05, 17.29], [-9.4, -14.82, 19.18], [-3.72, -13.05, 20.0], [-7.45, -0.02, 21.34], [-9.34, -13.1, 21.34], [-9.34, -14.87, 22.67], [-3.56, -13.3, 23.44], [-6.4, -14.7, 44.31], [-4.33, -13.35, 43.09], [-3.06, -1.98, 43.15], [-5.32, -3.18, 43.7], [-1.51, -3.4, 41.62], [-7.2, -13.85, 41.79], [-6.52, -2.38, 41.53], [-9.96, -14.66, 41.44], [-5.34, -3.47, 39.42], [-2.75, -2.34, 39.32], [-3.65, -13.58, 39.35], [-6.15, -14.44, 39.25], [-9.88, -14.45, 37.2], [-6.48, -2.35, 37.13], [-7.38, -13.58, 37.1], [-1.61, -3.47, 37.03], [-6.27, -14.66, 34.98], [-3.68, -13.53, 34.88], [-2.72, -2.4, 34.91], [-5.21, -3.26, 34.81], [-1.49, -3.26, 32.76], [-7.41, -13.53, 32.69], [-6.45, -2.4, 32.66], [-10.0, -14.66, 32.59], [-5.28, -3.5, 30.58], [-2.7, -2.3, 30.43], [-3.66, -13.57, 30.49], [-6.15, -14.41, 30.38], [-9.83, -14.53, 28.42], [-6.46, -2.48, 28.31], [-7.42, -13.47, 28.27], [-1.64, -3.45, 28.11], [-6.33, -14.49, 26.14], [-3.86, -13.22, 26.55], [-2.94, -2.2, 26.19], [-5.38, -2.87, 25.78], [-8.26, -7.24, 44.31], [-6.19, -5.89, 43.09], [-8.65, -9.43, 43.15], [-3.45, -10.63, 43.7], [-7.1, -10.86, 41.62], [-1.61, -6.39, 41.79], [-4.66, -9.84, 41.53], [-4.37, -7.2, 41.44], [-3.47, -10.93, 39.42], [-8.34, -9.8, 39.32], [-5.52, -6.13, 39.35], [-8.01, -6.99, 39.25], [-4.28, -6.99, 37.2], [-4.61, -9.8, 37.13], [-1.79, -6.13, 37.1], [-7.2, -10.93, 37.03], [-8.13, -7.2, 34.98], [-5.54, -6.07, 34.88], [-8.31, -9.86, 34.91], [-3.35, -10.71, 34.81], [-7.08, -10.72, 32.76], [-1.82, -6.07, 32.69], [-4.59, -9.85, 32.66], [-4.41, -7.2, 32.59], [-3.43, -10.92, 30.55], [-8.29, -9.77, 30.41], [-5.53, -6.15, 30.46], [-8.05, -6.96, 30.34], [-4.33, -7.01, 28.28], [-4.49, -9.87, 28.2], [-1.84, -6.1, 28.19], [-7.14, -10.84, 28.1], [-8.16, -7.12, 26.05], [-5.82, -5.46, 26.54], [-8.41, -9.78, 26.05], [-3.37, -10.67, 25.79]], "largest_force_eV_per_A": 0.056}, "notes_on_the_results": {"warnings": ["The joined cell has rearranged, moving an atom of F in BiOF by 1.9 Å, and another search could end elsewhere.", "The crystals have begun to react or mix, and the values include that. These atoms have lost at least half of their shortest bonds to their own crystal, and are bonded to the other: 2 F of BiOF (from Bi to Al).", "The comparison with measurements had no search of the whole zone, and took every spin–orbit shift from r²SCAN, so it doesn't test how the edges of BiOF are found here."]}, "run_times": ["structure search with the learned potential PET-MAD and D3 (216 atoms): 819 s on 16 vCPUs (AMD EPYC).", "r²SCAN+rVV10 potentials and edges of a bulk crystal in our DFT code, 2 runs (6 to 8 atoms): 4 to 5 s each on 16 vCPUs (AMD EPYC).", "HSE06 band edges of a bulk crystal in our DFT code, 2 runs (6 to 8 atoms): 6 to 17 s each on 16 vCPUs (AMD EPYC).", "r²SCAN+rVV10 relaxation of a slab in our DFT code, 3 runs (72 to 216 atoms): 105 to 1,983 s each on 16 vCPUs (AMD EPYC, Intel Xeon).", "r²SCAN+rVV10 single point of a slab in our DFT code, 3 runs (72 to 216 atoms): 92 to 671 s each on 16 vCPUs (AMD EPYC, Intel Xeon).", "HSE06 band edges of BiOF, at listed points and over the zone, in our DFT code (6 atoms): 12 s on 16 vCPUs (AMD EPYC).", "HSE06 band edges of BiOF over the zone, without and with spin–orbit coupling, each started from r²SCAN, in our DFT code (6 atoms): 38 s on 16 vCPUs (Intel Xeon).", "HSE06 band edges of AgAlTe₂, at listed points and over the zone, in our DFT code (8 atoms): 18 s on 16 vCPUs (AMD EPYC)."]}